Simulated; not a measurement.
{"formula": "TiMo6", "space_group": "R-3m", "property": "orbital make-up of the electronic states", "method": {"name": "r²SCAN, with Löwdin's projections of the states", "program": "our DFT code", "known_error": "In our tests on 61 crystals, our DFT code and VASP agreed within 0.05 eV on a centre and 1 point on a share nine times in ten, but another choice of orbitals often changes a share by 10 to 60% of itself, and typically moves a centre by 0.1 eV, or by 0.3 for an early metal's d and 0.7 for a metal's p."}, "notes": ["Our DFT code projects the states on free atoms' orbitals, made orthogonal by Löwdin's method, and our own script averages over energy, so counts and shares are approximate.", "A shell's centre is the mean energy of the middle 80% of its filled states, over all its element's atoms, and its marks are the means around their 10% and 90% points. Its count includes its share of the bonds, so a formally empty shell has one too.", "Energies are from the Fermi level, and states are counted down to −17 eV. A shell may have gaps between its marks, so its centre is a mean and needn't be a level. Weight in a distant band can pull a mark far out, and the centre too.", "Densities of states are of both spins, and are converged to about 5%, except beside narrow peaks and in dips. Those at the Fermi level are averaged over about 0.1 eV, so beside a steep edge they take in its tail.", "The rest of the states lies in shells that aren't named, such as most elements' outer s, or in no orbital, as between the atoms. Most metals' empty p shells aren't projected on, so their neighbours' counts and shares take in part of that weight."], "structure": {"cell": {"a": 4.447, "c": 19.139}, "sites": [["Ti", "3a", 0, 0, 0], ["Mo", "6c", 0, 0, 0.1445], ["Mo", "6c", 0, 0, 0.2844], ["Mo", "6c", 0, 0, 0.4269]], "relaxed_in": "r²SCAN", "starting_structure": "a guess, made by putting other elements into another crystal's structure, and relaxing or resizing it with learned potentials"}, "values": {"filled_shells": {"Ti 3d": {"electrons_per_atom": 2.8, "centre_eV": -1.8, "lower_mark_eV": -3.9, "upper_mark_eV": -0.5}, "Mo 4d": {"electrons_per_atom": 5.2, "centre_eV": -2.59, "lower_mark_eV": -4.4, "upper_mark_eV": -0.9}}, "states_at_the_fermi_level_per_eV_per_atom": 0.46, "mean_states_per_eV_per_atom_in_ranges_from_the_fermi_level": {"−1.5 to 0 eV": 0.99, "−0.3 to 0 eV": 0.53, "0 to 0.3 eV": 0.46, "0 to 1.5 eV": 0.73}, "shares_at_the_fermi_level_percent": {"Mo 4d": 67, "Ti 3d": 15, "the rest": 18}, "states_at_the_fermi_level_per_eV_per_atom_of_its_element": {"Ti 3d": 0.47, "Mo 4d": 0.36}}, "ground_state": {"method": "r²SCAN", "program": "our DFT code", "energy_above_hull_meV_per_atom": 2, "magnetic_order": "none"}, "notes_on_the_results": {"notes": ["Within 1.5 eV of the Fermi level the density of states, per eV and atom and averaged over about 0.1 eV, is highest (1.56) at −1.40 eV. Within 1.5 eV of the Fermi level it is lowest (0.45) at +0.05 eV."]}, "run_times": {"this_property": ["Our DFT code, r²SCAN single point with density of states (7 atoms, 10×10×10 k-mesh, 17×17×17 k-mesh for the density of states): 21 s on 16 vCPUs (AMD EPYC)."]}}